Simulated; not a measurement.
{"title": "Ordered monolayers of R–COOH (R = 1H,1H,2H,2H-perfluorohexyl) on bare Ag(111)", "method": "Plane-wave PAW DFT in VASP 6.6.1, at 0 K with no vibrations. rev-vdW-DF2 relaxed the structures, and r²SCAN+rVV10, optB88-vdW and BEEF-vdW are single points on those. The three vdW-DFs use VASP's recommended PAW datasets at 500 eV, and r²SCAN+rVV10 harder ones at 600 eV. The single points have real-space projectors, a dipole correction and on a metal a finer mesh of k-points than the relaxations. Smearing is Gaussian, of 0.15 eV on a metal and otherwise 0.03, and energies are extrapolated to none. At each density, rigid molecules with extended chains were packed from random starts, the learned potential PET-MAD-S with D3 relaxed and varied the best of those, and DFT relaxed the lowest few. The free molecule is the lowest of up to four conformers, with its chain extended.", "known_errors": "This kind of calculation missed our marks against measured monolayers, each of which was compared at its measured density, or else at the one with the lowest energy per molecule. For 33 layers the change of work function was off by 0.5 to 0.6 eV (69 to 87%, by the functional), mostly too negative, which is about as poor as guessing one value. Only 8 of those were measured from a clean face, and there rev-vdW-DF2 was off by 0.4 eV (56%). The tilts of 22 were off by 23° (109%), mostly too large. The thicknesses of 13 were off by 18%, and the densities of 18 by 19%, both mostly too small. The energies are unchecked. A second, harder search of 55 random layers found a packing over 0.1 eV lower for 3 of them, by up to 0.3 eV (16%). It moved their changes of work function, which depend strongly on the packing, by about 0.14 eV (12%) on average, and by up to 1.6 eV. Finer k-points moved 16 layers' energies by at most 0.02 eV (0.3% on average). The layer is a perfect crystal with at most three molecules in its cell, on a flat face. So small a cell can space the heads unevenly, which overstates a layer's crowding. A real layer has disordered chains, domains and pinholes, and may rebuild the face, as thiolates do on Cu, Ag and Au by binding adatoms. The search started from the stated form of the head, with acidic protons free to move, so another form may be lower. No barrier to forming the layer, or to its falling apart, was calculated. The energies leave out the entropy that a gas loses on binding, and any solvent, so they don't by themselves say which density forms. ", "face": {"name": "bare Ag(111)", "made": "The slab was cut from the bulk crystal, with 4 atomic layers. The lowest 2 are held at the bulk's places. It keeps the lattice constants of r²SCAN+rVV10, and was relaxed again in each layer's own cell."}, "molecule": {"formula": "C₇H₅F₉O₂", "smiles": "OC(=O)CCC(F)(F)C(F)(F)C(F)(F)C(F)(F)F", "R": "1H,1H,2H,2H-perfluorohexyl"}, "equation": "R–COOH → RCOO* + ½ H₂", "notation": "* marks what is on the face, and a negative energy is downhill from the clean face and the gas. A tilt is from the face's normal, and the thickness runs from the clean face's highest atom to each molecule's highest, both other than H, and is averaged over the cell's molecules. The change of work function is that of the vacuum level over the face, against that under the slab.", "layers": [{"molecules_per_nm²": 3.47, "area_per_molecule_Å²": 28.8, "molecules_in_the_cell": 1, "k_points": "8×8", "energy_of_the_equation_per_molecule_eV": {"rev-vdW-DF2": -0.65, "r²SCAN+rVV10": -0.98, "optB88-vdW": -1.05, "BEEF-vdW": -0.59}, "energy_per_area_in_rev-vdW-DF2_eV_per_nm²": -2.3, "change_of_work_function_eV": {"rev-vdW-DF2": 1.4, "r²SCAN+rVV10": 1.47, "optB88-vdW": 1.45, "BEEF-vdW": 1.62}, "work_function_of_the_clean_slab_eV": {"rev-vdW-DF2": 4.76, "r²SCAN+rVV10": 4.51, "optB88-vdW": 4.77, "BEEF-vdW": 4.63}, "tilt_of_each_tail_degrees": [40], "thickness_Å": 9.8, "gauche_bonds_within_the_cell's_tails": 0, "each_molecule's_bonds_to_the_face_Å": ["O–Ag 2.29, O–Ag 2.34, O–Ag 2.48"], "packings_relaxed_with_the_potential": 77, "DFT's_other_packings_above_it_eV_per_molecule": [0.0, 0.03]}, {"molecules_per_nm²": 2.78, "area_per_molecule_Å²": 36.0, "molecules_in_the_cell": 1, "k_points": "6×9", "energy_of_the_equation_per_molecule_eV": {"rev-vdW-DF2": -0.61, "r²SCAN+rVV10": -0.91, "optB88-vdW": -0.97, "BEEF-vdW": -0.55}, "energy_per_area_in_rev-vdW-DF2_eV_per_nm²": -1.7, "change_of_work_function_eV": {"rev-vdW-DF2": 1.18, "r²SCAN+rVV10": 1.23, "optB88-vdW": 1.21, "BEEF-vdW": 1.37}, "work_function_of_the_clean_slab_eV": {"rev-vdW-DF2": 4.77, "r²SCAN+rVV10": 4.53, "optB88-vdW": 4.79, "BEEF-vdW": 4.65}, "tilt_of_each_tail_degrees": [54], "thickness_Å": 8.8, "gauche_bonds_within_the_cell's_tails": 0, "each_molecule's_bonds_to_the_face_Å": ["O–Ag 2.25, O–Ag 2.42, O–Ag 2.49"], "packings_relaxed_with_the_potential": 66, "DFT's_other_packings_above_it_eV_per_molecule": [0.01, 0.01]}, {"molecules_per_nm²": 2.32, "area_per_molecule_Å²": 43.2, "molecules_in_the_cell": 1, "k_points": "5×8", "energy_of_the_equation_per_molecule_eV": {"rev-vdW-DF2": -0.62, "r²SCAN+rVV10": -1.0, "optB88-vdW": -1.02, "BEEF-vdW": -0.46}, "energy_per_area_in_rev-vdW-DF2_eV_per_nm²": -1.4, "change_of_work_function_eV": {"rev-vdW-DF2": -0.44, "r²SCAN+rVV10": -0.42, "optB88-vdW": -0.43, "BEEF-vdW": -0.31}, "work_function_of_the_clean_slab_eV": {"rev-vdW-DF2": 4.78, "r²SCAN+rVV10": 4.53, "optB88-vdW": 4.79, "BEEF-vdW": 4.65}, "tilt_of_each_tail_degrees": [76], "thickness_Å": 6.8, "gauche_bonds_within_the_cell's_tails": 0, "each_molecule's_bonds_to_the_face_Å": ["O–Ag 2.31, O–Ag 2.32, O–Ag 2.51"], "packings_relaxed_with_the_potential": 80, "DFT's_other_packings_above_it_eV_per_molecule": [0.05, 0.05]}], "between_the_densities": {"molecules_per_nm²_with_the_lowest_energy_per_molecule": {"rev-vdW-DF2": 3.47, "r²SCAN+rVV10": 2.32, "optB88-vdW": 3.47, "BEEF-vdW": 3.47}, "one_density_is_within_0.05_eV_of_the_lowest_in_every_method": true, "energy_of_each_added_molecule_eV": {"from 2.32 to 2.78 per nm²": {"rev-vdW-DF2": -0.6, "r²SCAN+rVV10": -0.5, "optB88-vdW": -0.7, "BEEF-vdW": -1.0}, "from 2.78 to 3.47 per nm²": {"rev-vdW-DF2": -0.8, "r²SCAN+rVV10": -1.3, "optB88-vdW": -1.4, "BEEF-vdW": -0.7}}, "note": "An added molecule's energy is a small difference between two layers, which magnifies their errors several times."}, "structure_of_one_layer": {"molecules_per_nm²": 3.47, "cell_Å": [[2.883, 4.993, 0.0], [-2.883, 4.993, 0.0], [0.0, 0.0, 36.0]], "atoms_Å": ["Ag -1.44 4.16 1.00 held", "Ag 0.00 3.33 3.35 held", "Ag 1.44 2.50 5.70", "Ag -0.01 6.67 7.98", "Ag 0.00 1.66 1.00 held", "Ag -1.44 5.82 3.35 held", "Ag -0.01 4.98 5.68", "Ag 1.41 4.12 8.06", "Ag 0.00 6.66 1.00 held", "Ag 1.44 5.82 3.35 held", "Ag 2.88 4.98 5.71", "Ag -1.46 4.12 8.06", "Ag 1.44 4.16 1.00 held", "Ag 0.00 8.32 3.35 held", "Ag 1.44 7.49 5.69", "Ag 0.01 1.65 8.00", "O 0.82 5.40 9.94", "C -0.26 5.24 10.64", "O -1.25 4.53 10.31", "C -0.28 6.00 11.95", "C -1.68 6.20 12.53", "C -1.60 7.05 13.78", "F -1.13 8.32 13.47", "F -0.69 6.49 14.66", "C -2.95 7.23 14.54", "F -3.54 6.01 14.66", "F -3.76 8.02 13.74", "C -2.86 7.88 15.96", "F -2.26 9.10 15.85", "F -2.11 7.08 16.77", "C -4.22 8.10 16.70", "F -3.97 8.74 17.86", "F -4.81 6.91 16.98", "F -5.07 8.85 15.96", "H 0.36 5.45 12.66", "H 0.22 6.97 11.78", "H -2.14 5.23 12.78", "H -2.35 6.70 11.81"]}, "run_times": ["rev-vdW-DF2 relaxation of a molecule in VASP, with the learned potential PET-MAD-S choosing the steps, 2 runs (23 atoms): 776 to 960 s each on 32 vCPUs (AMD EPYC).", "single points of a molecule in VASP, in rev-vdW-DF2, optB88-vdW, BEEF-vdW (23 atoms): 309 s on 32 vCPUs (AMD EPYC).", "single points of a molecule in VASP, in r²SCAN+rVV10 (23 atoms): 320 s on 32 vCPUs (AMD EPYC).", "rev-vdW-DF2 relaxation of a molecule in VASP, with the learned potential PET-MAD-S choosing the steps (2 atoms): 160 s on 8 vCPUs (AMD EPYC).", "single points of a molecule in VASP, in rev-vdW-DF2, optB88-vdW, BEEF-vdW (2 atoms): 206 s on 8 vCPUs (AMD EPYC).", "single points of a molecule in VASP, in r²SCAN+rVV10 (2 atoms): 183 s on 8 vCPUs (AMD EPYC).", "search over packings with the learned potential PET-MAD-S and D3, 3 runs (38 to 46 atoms): 176 to 322 s each on 16 vCPUs (AMD EPYC, Intel Xeon).", "rev-vdW-DF2 relaxation in VASP, with the learned potential PET-MAD-S choosing the steps, 17 runs (16 to 46 atoms): 390 to 2,277 s each on 16 vCPUs (AMD EPYC, Intel Xeon).", "single points in VASP, in rev-vdW-DF2, optB88-vdW, BEEF-vdW, 10 runs (16 to 46 atoms): 820 to 2,853 s each on 16 vCPUs (AMD EPYC, Intel Xeon).", "single points in VASP, in r²SCAN+rVV10, 6 runs (16 to 46 atoms): 1,841 to 4,706 s each on 32 vCPUs (AMD EPYC).", "single points in VASP, in rev-vdW-DF2, with spin, 3 runs (38 to 46 atoms): 838 to 879 s each on 16 vCPUs (AMD EPYC)."]}